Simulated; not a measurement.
{"reaction": "NbI5 + SiH3N(CH3)2 → Nb(N(CH3)2)I4 + SiH3I", "what": "Exchange of ligands in the gas: I on Nb changes places with N(CH3)2 on the Si of SiH3N(CH3)2.", "about": "One reaction of two uncharged molecules in the gas. The first is a precursor for atomic layer or chemical vapour deposition, a fragment of one or the product of its earlier exchanges, and the other a co-reactant, etchant, by-product or radical that it may meet. Such reactions run where doses overlap, and are only analogues of those on a surface. The reaction was listed by rule, so the same pair may react faster in another way, and its molecules may never have been made. Each is taken as a monomer, though some, such as BH3 and many of Al's, dimerise. Formulas show which atoms are joined, and no multiple bonds.", "method": {"program": "PySCF 2.15.1, in Gaussian basis sets with density fitting. Elements beyond Kr have scalar-relativistic core potentials, and lighter ones no relativity.", "search": "The learned potential OrbMol-v2 searched each molecule's shapes, conformers and spins. It sought the path from random guesses with the bonds half made, and by drawing the free molecules together, and followed each saddle down on both sides. Isomers of one complex are taken to interconvert freely.", "structures": "The lowest few forms of each molecule and the lowest path's saddles were relaxed in ωB97X-D3(BJ), in def2-TZVP with def2-SVP on C and H. So were that path's intermediates, and the reactants' complex and the deepest one where the potential binds them by over 34 kJ/mol, in one whole spin. That functional also gave the harmonic vibrations (by finite differences), the dipoles, the Mayer bond orders and the Hirshfeld charges, whose free atoms are spherical, spin-restricted Hartree–Fock ones.", "energies": "Single points on those structures in def2-TZVPD, with no counterpoise correction. ωB97M-V is the main method, and each molecule has the spin that is lowest in it. Open shells are unrestricted, and so is a singlet saddle, pair's complex or molecule with a partly filled d shell, where ωB97X-D3(BJ) finds that lower. Those states were tested for stability only in that functional, from which the others start. The d⁰ molecules of Cr, Ru and Os were tested too, unless a doubt says otherwise, but are taken as open shells only where all four functionals prefer that by 8 kJ/mol or more, since exact exchange favours it. Other singlet molecules are restricted and untested. r²SCAN has no exact exchange, and usually puts barriers too low. Spin–orbit coupling is left out, but for the levels of free O, OH and halogen atoms, which are from separate first-order PBE0 runs in our DFT code.", "thermal_terms": "Ideal gases at 1 bar, of rigid rotors with unscaled harmonic vibrations, each in one conformer. The entropy of modes under about 100 cm⁻¹ is damped by Grimme's formula. All the methods share these terms.", "rates": "Transition-state theory from the free reactants over each saddle, with Eckart's tunnelling. That is in series with their meeting, as hard spheres 5 Å across, and with the products' parting, by detailed balance with such a meeting (or for a single product, with its falling apart at kT/h). They're forward rates, in the limit of high pressure, with any complex in a steady state. An error of 10 kJ/mol changes one eightfold at 300 °C. The shared entropies' error can be tenfold too, and isn't in the spread."}, "known_errors": ["Against measurements on small molecules, ωB97M-V missed three of our five marks. Its reaction enthalpies are off by 7 kJ/mol on average (8%) in 27 cases with no transition metal, which passed, and by 20 (24%) in 14 with one, which missed. Its 16 rates of abstraction are off threefold on average, which passed. Its 12 other rates are off twentyfold, and their changes between like cases by 106%, which missed. The worst are its only two of transition metals: Ti(NMe2)4 with NH3 is ten million times too slow, for no known reason, and Fe(CO)4 with H2, which changes spin, 20,000 times too fast. Its 20 activation energies are off by 7 kJ/mol (42%), which missed. In that order CCSD(T), which lacks that Ti case, is off by 6%, 16%, elevenfold, eightfold and 21%. Four more cases have no calculated rate. Nearly all the rates are of silanes and germanes, and none is of Mo, W, Ru, Rh or Ir, nor of an exchange between centres, a silylation, an addition to an oxo or a transfer of O.", "In 47 random cases with a rate, most of them small, a separate search from other random starts gave one over ten times higher in 1 (2%), by 300,000 times, and over ten times lower in 2.", "DFT refines only the potential's lowest saddle for a stage, unless that fails. "], "molecules": {"NbI5": {"spin": "singlet", "reacting_bonds": ["Nb–I 2.60 Å, order 1.27"], "charges_e": ["Nb +0.46"], "dipole_D": 0.14, "symmetry_number": 6}, "SiH3N(CH3)2": {"spin": "singlet", "reacting_bonds": ["Si–N 1.72 Å, order 1.11"], "charges_e": ["Si +0.34"], "dipole_D": 1.06, "symmetry_number": 1}, "Nb(N(CH3)2)I4": {"spin": "singlet", "reacting_bonds": ["Nb–N 1.88 Å, order 1.33"], "charges_e": ["Nb +0.56"], "dipole_D": 4.67, "symmetry_number": 2}, "SiH3I": {"spin": "singlet", "reacting_bonds": ["Si–I 2.42 Å, order 1.14"], "charges_e": ["Si +0.28"], "dipole_D": 1.18, "symmetry_number": 3}}, "reaction_enthalpy_at_298_K_kJ_mol": {"ωB97M-V": -53.2, "PW6B95-D3(BJ)": -34.5, "PBE0-D3(BJ)": -43.9, "r²SCAN-D4": -42.8, "range": "18.7 kJ/mol, 43% of their mean size", "signs": "agree"}, "of_which_zero_point_kJ_mol": -1.0, "reaction_entropy_at_298_K_J_mol_K": 0.7, "ωB97M-V_reaction_free_energy_at_1_bar_kJ_mol": {"100 °C": -53.3, "200 °C": -53.2, "300 °C": -53.1, "400 °C": -53.1}, "paths": [{"whole_spin": "singlet", "tries": 152, "path": "The lowest found. A lower one may exist.", "stages": [{"saddle_between": "the reactants' complex and the products' complex, by descents on the potential, whose saddle is like this one", "imaginary_mode_cm-1": "116i", "enthalpy_over_the_free_reactants_at_298_K_kJ_mol": {"ωB97M-V": 41.0, "PW6B95-D3(BJ)": 30.4, "PBE0-D3(BJ)": 38.6, "r²SCAN-D4": 58.2, "range": "27.8 kJ/mol, 66% of their mean size", "signs": "agree"}, "of_which_zero_point_kJ_mol": 8.6, "entropy_at_298_K_J_mol_K": -214.7, "parting": ["Nb–I 2.85 Å, order 0.73", "Si–N 2.13 Å, order 0.47"], "forming": ["Nb–N 2.18 Å, order 0.61", "Si–I 2.57 Å, order 0.80"], "charge_on_the_first_reactants_atoms_e": 0.12, "structure_Å": "Nb 0.00 0.00 0.00; I -0.56 0.58 -2.55; I -1.07 2.61 0.40; I 2.37 1.11 -0.50; I 1.10 -2.37 0.07; I -2.44 -0.99 0.15; C 1.22 1.13 2.63; H 2.13 0.56 2.42; H 1.31 2.12 2.16; H 1.14 1.27 3.72; N 0.02 0.42 2.13; C -0.13 -0.79 2.98; H -0.34 -0.47 4.02; H -0.97 -1.40 2.63; H 0.79 -1.39 2.97; Si -1.61 1.67 2.73; H -2.62 2.77 2.87; H -0.80 1.91 3.95; H -2.46 0.46 2.74"}], "lowest_complexes_found": [{"what": "the reactants' complex", "enthalpy_over_the_free_reactants_at_298_K_kJ_mol": {"ωB97M-V": -47.7, "PW6B95-D3(BJ)": -52.6, "PBE0-D3(BJ)": -44.3, "r²SCAN-D4": -27.6, "range": "25.0 kJ/mol, 58% of their mean size", "signs": "agree"}, "entropy_at_298_K_J_mol_K": -204.7, "parting": ["Nb–I 2.68 Å, order 1.20", "Si–N 1.80 Å, order 0.86"], "forming": ["Nb–N 2.54 Å, order 0.30", "Si–I 3.42 Å, order 0.08"], "charge_on_the_first_reactants_atoms_e": -0.06}]}], "rates": {"°C": [100, 200, 300, 400], "log10_rate_constant_cm3_per_molecule_and_s": {"ωB97M-V": [-23.4, -22.0, -21.0, -20.3], "PW6B95-D3(BJ)": [-21.9, -20.8, -20.1, -19.5], "PBE0-D3(BJ)": [-23.1, -21.7, -20.8, -20.2], "r²SCAN-D4": [-25.8, -23.9, -22.6, -21.7], "range": [3.9, 3.1, 2.5, 2.2]}, "ωB97M-V_log10_chance_per_collision": [-13.8, -12.5, -11.6, -10.9], "ωB97M-V_limited_at_300_°C_by": "a saddle", "ωB97M-V_tunnelling_factor_at_the_highest_saddle": [1.0, 1.0, 1.0, 1.0]}, "run_times": ["search over shapes, conformers and spins, with the learned potential OrbMol-v2, 4 runs (5 to 14 atoms): 15 to 52 s each on 4 vCPUs (AMD EPYC).", "ωB97X-D3(BJ) relaxations and vibrations, and single points in four functionals, in PySCF (6 atoms): 2,190 s on 8 vCPUs (AMD EPYC).", "ωB97X-D3(BJ) relaxations and vibrations, and single points in four functionals, in PySCF, 2 runs (5 to 13 atoms): 50 to 245 s each on 4 vCPUs (AMD EPYC).", "ωB97X-D3(BJ) relaxations and vibrations, and single points in four functionals, in PySCF (14 atoms): 2,023 s on 16 vCPUs (Intel Xeon).", "search for a reaction's path, with the learned potential OrbMol-v2, 2 runs (19 atoms): 341 to 900 s each on 16 vCPUs (AMD EPYC, Intel Xeon).", "ωB97X-D3(BJ) saddle search and vibrations, and single points in four functionals, in PySCF (19 atoms): 4,010 s on 16 vCPUs (Intel Xeon).", "ωB97X-D3(BJ) relaxation of a complex, its vibrations, and single points in four functionals, in PySCF (19 atoms): 5,610 s on 16 vCPUs (AMD EPYC)."]}